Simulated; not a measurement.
{"material": "R-3m SrNiF₆(11-20) on Fm-3m CrN(100)", "family": "junctions of semiconductors and insulators", "design": {"substrate": "CrN", "film": "SrNiF6", "fit": 1}, "method": "One abrupt interface between two stoichiometric slabs in vacuum, at 0 K, with the film strained to the substrate. Indices are on the axes of each space group's standard setting. Each crystal was relaxed beforehand in r²SCAN+rVV10 in VASP. The learned potential PET-MAD ranked its faces and endings, and with D3 chose the arrangement, and but for magnetic metals and some other magnets set the film's thinning and inner displacements and each slab's far face, which DFT holds as they are. r²SCAN+rVV10 in our DFT code (PAW, 480 eV, dipole correction) relaxed up to 6 Å on each side of the interface, and the same atoms of each slab alone, for up to three pairs of endings. The values are those of the pair with the highest work of separation less the cost of its two cuts, which is the potential's less what the bare slabs gain in DFT. Band edges are those of the unstrained bulk crystals in HSE06, plus any spin–orbit shift from r²SCAN in VASP, lined up by the atoms' potentials in each slab's middle, and followed to the interface along any field there.", "check_against_measurements": {"summary": "The valence offsets were compared with published measurements on 103 pairs, whatever face was measured, and the conduction offsets on 40, many of them derived from measured gaps. They were 0.91 and 0.93 eV off (root mean square). Half of the valence offsets were within 0.38 eV, but 19 missed by over 1 eV, and the worst by 3.9 eV. Sorted afterwards, those with a face that is said to be made neutral by a partly filled plane, or with a warning of a field, did no better than predicting no change, and those with a gap of over 6 eV were about 1.2 eV off. The work and the dipole are unchecked. About a fifth of the library was added after this comparison: most of its magnets, ordered alloys and semimetals, every crystal of over 24 atoms, and those with Pr, Nd or a noble gas.", "properties": {"valence offset": {"bar": "missed, with a mean error in a change of 0.92 eV, against a bar of 0.35 and 1.76 for predicting no change", "least_change_taken_as_resolved": "0.95 eV"}, "conduction offset": {"bar": "missed, with a mean error in a change of 0.70 eV, against a bar of 0.35 and 1.42 for predicting no change", "least_change_taken_as_resolved": "0.95 eV"}}}, "known_limit": "Our DFT code often warns that a k-mesh, which is shifted off Γ, lacks the crystal's symmetry. For 107 bulk crystals with that warning, the HSE06 gaps were within 0.1 eV of VASP's. Its effect on the slabs is untested.", "warnings": ["Real CrN has another antiferromagnetic order than this one.", "HSE06 can miss a magnet's gap by over 1 eV. It makes those of iron(III)'s and chromium(III)'s oxides too wide, and those of manganese(II)'s compounds too narrow.", "Nothing tests how far the two crystals would react in time, or whether this interface could be grown. Other faces, endings or oxygen contents can give very different values."], "caution": "Some of these results are doubtful; see the notes after them.", "substrate": {"formula": "CrN", "space_group": "Fm-3m", "lattice_lengths_A": [4.15, 4.15, 4.15], "face": "(100)", "cells_in_the_ending": 1, "outer_planes_before_relaxing": "Cr₂N₂, Cr₂N₂ at 2.1 Å", "on_the_relaxed_bare_face": "each element's outermost atom lies at a depth of 0.0 Å for N and 0.1 Å for Cr", "space_group_note": "The group is that without the spins. The cell was relaxed in a magnetic order of lower symmetry.", "hse06_gap_eV": 1.62, "r2scan_rvv10_gap_without_spin_orbit_coupling_eV": 0.29, "spin_orbit_coupling_included": false, "bare_ionisation_energy_eV": 4.92, "bare_electron_affinity_eV": 3.3}, "film": {"formula": "SrNiF6", "space_group": "R-3m", "lattice_lengths_A": [7.042, 7.042, 6.602], "face": "(11-20)", "cells_in_the_ending": 1, "outer_planes_before_relaxing": "F₂, SrNiF₂ at 1.2 Å, F₂ at 2.5 Å", "on_the_relaxed_bare_face": "each element's outermost atom lies at a depth of 0.0 Å for F, 1.2 Å for Ni and 1.4 Å for Sr", "note": "The lattice lengths are the unstrained crystal's, and the bare levels the strained film's.", "hse06_gap_eV": 3.84, "r2scan_rvv10_gap_without_spin_orbit_coupling_eV": 2.03, "spin_orbit_coupling_included": true, "bare_ionisation_energy_eV": 10.9, "bare_electron_affinity_eV": 7.07}, "fit": "2 cells of SrNiF₆(11-20) on 3 of CrN(100), with [0001] along [01-3], in 51.6 Å² and 228 atoms; the film is strained by −0.6% and −3.2% in the plane and +2.0% along its normal", "values": {"valence_offset_eV": -2.39, "conduction_offset_eV": -0.17, "work_of_separation_J_per_m2": 2.99, "shortest_distance_across_A": 1.83, "interface_dipole_eV": 3.59, "alignment": "staggered (type II), with the lower conduction edge in SrNiF₆ and the higher valence edge in CrN"}, "standard_errors": {}, "definitions": {"valence_offset_eV": "The film's valence edge less the substrate's.", "conduction_offset_eV": "The film's conduction edge less the substrate's.", "work_of_separation_J_per_m2": "The energy to part the interface into two relaxed slabs, with the film still strained.", "shortest_distance_across_A": "The shortest distance between an atom of the substrate and one of the film.", "interface_dipole_eV": "How far joining raises the film's levels against the substrate's, from where a common vacuum level puts them."}, "search": ["the learned potential PET-MAD, with D3's dispersion, relaxed 32 placings, and has a work of separation of 1.90 J/m² for this one", "CrN ends, before relaxing and in one cell of its face, in Cr₂N₂, Cr₂N₂ at 2.1 Å", "SrNiF₆ ends, before relaxing and in one cell of its face, in F₂, SrNiF₂ at 1.2 Å, F₂ at 2.5 Å", "the potential has no spin, and was given Al in place of Cr", "in the search, magnetic CrN kept its bulk's structure throughout"], "other_endings": [], "bonding": "shortest distance across 1.83 Å (F–Cr, the film's atom first); contacts within 1.17 times their covalent radii and 0.7 Å of both atoms' shortest: F–Cr 11.6 per nm² at 1.83–1.90 Å", "magnetism": ["bulk CrN is antiferromagnetic, with 2.8 µB on Cr, which came lowest from 3 collinear starts in VASP's r²SCAN before it was relaxed, by 23 meV for each magnetic atom; longer and non-collinear orders weren't tried, and the real crystal's may differ", "in our DFT code's spheres, which differ from VASP's, its magnetic atoms nearest the interface have 2.1 to 2.2 µB on Cr, against 2.3 µB on Cr at the bare face; inside the slab they have 2.3 to 2.4 µB on Cr", "CrN's cells are counted as magnetic ones, and its slab's moments needn't cancel", "with spins started as in the bulk, the joined cell has −0.1 µB, and its parts 0.0"], "moments_of_the_structures_atoms_bohr_magnetons": [2.41, -0.0, -2.41, 0.0, 2.35, 0.04, -2.35, -0.04, 2.36, -0.0, -2.36, 0.0, 2.36, -0.0, -2.36, 0.0, 2.36, 0.0, -2.36, -0.0, 2.36, 0.0, -2.36, -0.0, 2.36, 0.0, -2.36, -0.0, 2.33, 0.0, -2.33, -0.0, 2.33, 0.01, -2.32, -0.01, 2.16, 0.02, -2.14, -0.02, 2.09, 0.08, -2.19, -0.04, 2.41, -0.0, -2.41, 0.0, 2.35, 0.04, -2.35, -0.04, 2.36, -0.0, -2.36, 0.0, 2.36, -0.0, -2.36, 0.0, 2.36, 0.0, -2.36, -0.0, 2.36, 0.0, -2.36, -0.0, 2.36, 0.0, -2.36, -0.0, 2.32, 0.0, -2.33, -0.0, 2.34, 0.01, -2.33, -0.01, 2.14, 0.02, -2.13, -0.02, 2.12, 0.08, -2.06, -0.07, 2.41, -0.0, -2.41, 0.0, 2.35, 0.04, -2.35, -0.04, 2.36, -0.0, -2.36, 0.0, 2.36, -0.0, -2.36, 0.0, 2.36, 0.0, -2.36, -0.0, 2.36, 0.0, -2.36, -0.0, 2.36, 0.0, -2.36, -0.0, 2.32, 0.0, -2.33, -0.0, 2.32, 0.01, -2.33, -0.01, 2.16, 0.02, -2.15, -0.03, 2.13, 0.06, -2.11, -0.05, 0.0, -0.0, 0.0, 0.0, 0.0, 0.0, -0.0, 0.0, 0.0, 0.0, 0.0, 0.0, 0.0, -0.0, -0.0, -0.0, 0.0, 0.0, -0.0, 0.0, -0.0, -0.0, -0.0, -0.0, 0.0, 0.0, -0.0, -0.0, -0.0, 0.0, 0.0, 0.0, -0.0, -0.0, 0.0, 0.0, -0.0, 0.0, -0.0, -0.0, -0.07, -0.1, 0.0, -1.73, -0.07, -0.05, 0.01, -0.04, 0.0, 0.0, 0.0, 0.0, -0.0, 0.0, -0.0, -0.0, 0.0, -0.0, -0.0, -0.0, 0.0, 0.0, 0.0, 0.0, 0.0, 0.0, 0.0, -0.0, -0.0, 0.0, -0.0, 0.0, 0.0, -0.0, 0.0, 0.0, -0.0, 0.0, -0.0, 0.0, 0.0, 0.0, 0.0, -0.0, 0.0, -0.0, 0.0, -0.0, 0.06, 0.07, -0.0, 1.7, 0.06, 0.07, 0.05, -0.05], "structure": {"cell_A": [[2.985, 5.765, 0.0], [-5.971, 5.765, 0.0], [0.0, 0.0, 57.6]], "symbols": "Cr N Cr N Cr N Cr N Cr N Cr N Cr N Cr N Cr N Cr N Cr N Cr N Cr N Cr N Cr N Cr N Cr N Cr N Cr N Cr N Cr N Cr N Cr N Cr N Cr N Cr N Cr N Cr N Cr N Cr N Cr N Cr N Cr N Cr N Cr N Cr N Cr N Cr N Cr N Cr N Cr N Cr N Cr N Cr N Cr N Cr N Cr N Cr N Cr N Cr N Cr N Cr N Cr N Cr N Cr N Cr N Cr N Cr N Cr N Cr N Cr N Cr N Cr N Cr N Cr N Cr N F F Sr Ni F F F F F F Sr Ni F F F F F F Sr Ni F F F F F F Sr Ni F F F F F F Sr Ni F F F F F F Sr Ni F F F F F F Sr Ni F F F F F F Sr Ni F F F F F F Sr Ni F F F F F F Sr Ni F F F F F F Sr Ni F F F F F F Sr Ni F F F F", "substrate_atoms": 132, "positions_from_the_learned_potential_A": [[-0.0, 7.6, 7.06], [-1.49, 9.05, 7.06], [-2.99, 4.72, 7.06], [-1.49, 6.16, 7.06], [-1.49, 9.15, 9.13], [-2.99, 4.83, 9.13], [-1.49, 6.27, 9.13], [-0.0, 7.71, 9.13], [-2.99, 4.93, 11.2], [-1.49, 6.37, 11.2], [-0.0, 7.81, 11.2], [-1.49, 9.25, 11.2], [-1.49, 6.48, 13.27], [-0.0, 7.92, 13.27], [-1.49, 9.36, 13.27], [-2.99, 5.03, 13.27], [-0.0, 8.02, 15.35], [-1.49, 9.46, 15.35], [-2.99, 5.14, 15.35], [-1.49, 6.58, 15.35], [-1.49, 9.57, 17.42], [-2.99, 5.24, 17.42], [-1.49, 6.68, 17.42], [-0.0, 8.13, 17.42], [-2.99, 5.35, 19.49], [-1.49, 6.79, 19.49], [-0.0, 8.23, 19.49], [-1.49, 9.67, 19.49], [-1.49, 6.89, 21.56], [0.0, 8.34, 21.56], [-1.49, 9.78, 21.56], [-2.99, 5.45, 21.56], [0.0, 8.44, 23.64], [-1.49, 9.88, 23.64], [-2.99, 5.56, 23.64], [-1.49, 7.0, 23.64], [-1.49, 9.99, 25.71], [-2.99, 5.66, 25.71], [-1.49, 7.1, 25.71], [0.0, 8.54, 25.71], [-2.99, 5.77, 27.78], [-1.49, 7.21, 27.78], [-2.99, 8.65, 27.78], [-4.48, 4.32, 27.78], [-2.99, 7.6, 7.06], [1.49, 3.28, 7.06], [-2.99, 10.49, 7.06], [-4.48, 6.16, 7.06], [1.49, 3.38, 9.13], [-2.99, 10.59, 9.13], [-4.48, 6.27, 9.13], [-2.99, 7.71, 9.13], [-2.99, 10.7, 11.2], [-4.48, 6.37, 11.2], [-2.99, 7.81, 11.2], [1.49, 3.49, 11.2], [-4.48, 6.48, 13.27], [-2.99, 7.92, 13.27], [1.49, 3.59, 13.27], [-2.99, 10.8, 13.27], [-2.99, 8.02, 15.35], [1.49, 3.7, 15.35], [-2.99, 10.9, 15.35], [-4.48, 6.58, 15.35], [1.49, 3.8, 17.42], [-2.99, 11.01, 17.42], [-4.48, 6.68, 17.42], [-2.99, 8.13, 17.42], [-2.99, 11.11, 19.49], [-4.48, 6.79, 19.49], [-2.99, 8.23, 19.49], [1.49, 3.91, 19.49], [-4.48, 6.89, 21.56], [-2.99, 8.34, 21.56], [1.49, 4.01, 21.56], [-2.99, 11.22, 21.56], [-2.99, 8.44, 23.64], [1.49, 4.12, 23.64], [-2.99, 11.32, 23.64], [-4.48, 7.0, 23.64], [1.49, 4.22, 25.71], [-2.99, 11.43, 25.71], [-4.48, 7.1, 25.71], [-2.99, 8.54, 25.71], [0.0, 0.0, 27.78], [-4.48, 7.21, 27.78], [0.0, 2.88, 27.78], [1.49, 4.32, 27.78], [-0.0, 1.84, 7.06], [-1.49, 3.28, 7.06], [-0.0, 4.72, 7.06], [1.49, 6.16, 7.06], [-1.49, 3.38, 9.13], [-0.0, 4.83, 9.13], [1.49, 6.27, 9.13], [-0.0, 1.94, 9.13], [-0.0, 4.93, 11.2], [1.49, 6.37, 11.2], [-0.0, 2.05, 11.2], [-1.49, 3.49, 11.2], [1.49, 6.48, 13.27], [-0.0, 2.15, 13.27], [-1.49, 3.59, 13.27], [-0.0, 5.03, 13.27], [-0.0, 2.26, 15.35], [-1.49, 3.7, 15.35], [-0.0, 5.14, 15.35], [1.49, 6.58, 15.35], [-1.49, 3.8, 17.42], [-0.0, 5.24, 17.42], [1.49, 6.68, 17.42], [-0.0, 2.36, 17.42], [-0.0, 5.35, 19.49], [1.49, 6.79, 19.49], [-0.0, 2.47, 19.49], [-1.49, 3.91, 19.49], [1.49, 6.89, 21.56], [-0.0, 2.57, 21.56], [-1.49, 4.01, 21.56], [-0.0, 5.45, 21.56], [-0.0, 2.67, 23.64], [-1.49, 4.12, 23.64], [0.0, 5.56, 23.64], [1.49, 7.0, 23.64], [-1.49, 4.22, 25.71], [0.0, 5.66, 25.71], [1.49, 7.1, 25.71], [-0.0, 2.78, 25.71], [0.0, 5.77, 27.78], [-1.49, 1.44, 27.78], [-2.99, 2.88, 27.78], [-1.49, 4.32, 27.78], [-1.02, 4.92, 50.54], [1.31, 3.52, 50.52], [-5.06, 7.09, 49.11], [-3.57, 9.98, 49.33], [-2.75, 8.39, 49.36], [-2.89, 5.79, 49.32], [1.35, 3.56, 48.03], [-0.98, 4.84, 48.06], [-1.75, 7.72, 46.87], [-3.92, 6.47, 46.86], [0.16, 4.2, 45.66], [-2.82, 7.09, 45.62], [-2.05, 5.5, 45.64], [-3.6, 8.68, 45.62], [-3.92, 6.46, 44.38], [-1.72, 7.7, 44.38], [-0.97, 4.82, 43.28], [1.3, 3.58, 43.28], [-5.06, 7.08, 42.03], [-3.57, 9.97, 42.03], [-2.81, 8.36, 42.04], [-2.84, 5.81, 42.03], [1.3, 3.58, 40.79], [-0.97, 4.82, 40.79], [-1.72, 7.71, 39.69], [-3.92, 6.46, 39.68], [0.16, 4.2, 38.44], [-2.82, 7.08, 38.44], [-2.06, 5.48, 38.44], [-3.58, 8.69, 38.44], [-3.92, 6.46, 37.2], [-1.72, 7.7, 37.2], [-0.97, 4.82, 36.09], [1.3, 3.58, 36.09], [-5.04, 7.06, 35.07], [-3.56, 9.94, 34.84], [-2.75, 8.36, 34.86], [-2.86, 5.79, 34.76], [1.33, 3.4, 33.62], [-0.86, 4.9, 33.73], [-1.95, 8.03, 32.13], [-4.2, 6.97, 31.6], [-4.55, 4.49, 31.3], [-2.52, 7.01, 30.83], [-2.19, 5.49, 31.72], [-2.86, 8.5, 29.76], [-3.09, 5.8, 29.59], [-3.0, 2.91, 29.64], [-2.51, 10.68, 50.54], [-3.17, 3.52, 50.52], [-0.59, 7.09, 49.11], [-2.08, 4.21, 49.33], [-1.26, 2.63, 49.36], [1.59, 5.79, 49.32], [-3.13, 3.56, 48.03], [-2.48, 10.6, 48.06], [-0.25, 1.96, 46.87], [0.56, 6.47, 46.86], [-4.32, 4.2, 45.66], [-1.33, 1.32, 45.62], [2.43, 5.5, 45.64], [-2.1, 2.92, 45.62], [0.56, 6.46, 44.38], [-0.23, 1.94, 44.38], [-2.47, 10.59, 43.28], [-3.18, 3.58, 43.28], [-0.58, 7.08, 42.03], [-2.08, 4.2, 42.03], [-1.31, 2.6, 42.04], [1.64, 5.81, 42.03], [-3.18, 3.58, 40.79], [-2.46, 10.59, 40.79], [-0.23, 1.94, 39.69], [0.55, 6.46, 39.68], [-4.31, 4.2, 38.44], [-1.33, 1.32, 38.44], [2.42, 5.48, 38.44], [-2.09, 2.92, 38.44], [0.56, 6.46, 37.2], [-0.23, 1.94, 37.2], [-2.47, 10.59, 36.09], [-3.18, 3.58, 36.09], [-0.56, 7.1, 35.01], [-2.06, 4.2, 34.85], [-1.25, 2.61, 34.8], [1.61, 5.77, 34.74], [-3.05, 3.54, 33.5], [-2.42, 10.61, 33.62], [-0.52, 1.44, 31.91], [1.89, 4.69, 31.42], [-0.31, 3.83, 31.67], [1.45, 6.4, 30.72], [-0.06, 0.15, 29.63], [0.13, 6.69, 31.82], [0.11, 5.68, 29.64], [-0.02, 2.85, 29.56]], "relaxed_positions_A": [[0.0, 7.6, 7.06], [-1.49, 9.05, 7.06], [-2.99, 4.72, 7.06], [-1.49, 6.16, 7.06], [-1.49, 9.15, 9.13], [-2.99, 4.83, 9.13], [-1.49, 6.27, 9.13], [0.0, 7.71, 9.13], [-2.99, 4.93, 11.2], [-1.49, 6.37, 11.2], [0.0, 7.81, 11.2], [-1.49, 9.25, 11.2], [-1.49, 6.48, 13.27], [0.0, 7.92, 13.27], [-1.49, 9.36, 13.27], [-2.99, 5.03, 13.27], [0.0, 8.02, 15.35], [-1.49, 9.46, 15.35], [-2.99, 5.14, 15.35], [-1.49, 6.58, 15.35], [-1.49, 9.57, 17.42], [-2.99, 5.24, 17.42], [-1.49, 6.68, 17.42], [0.0, 8.13, 17.42], [-2.99, 5.35, 19.49], [-1.49, 6.79, 19.49], [0.0, 8.23, 19.49], [-1.49, 9.67, 19.49], [-1.49, 6.89, 21.56], [0.0, 8.34, 21.56], [-1.49, 9.78, 21.56], [-2.99, 5.45, 21.56], [0.0, 8.43, 23.65], [-1.49, 9.88, 23.61], [-2.98, 5.55, 23.65], [-1.49, 7.0, 23.61], [-1.49, 9.94, 25.75], [-2.98, 5.65, 25.69], [-1.48, 7.07, 25.75], [0.0, 8.54, 25.71], [-2.99, 5.71, 27.8], [-1.48, 7.18, 27.68], [-2.95, 8.56, 27.92], [-4.48, 4.29, 27.69], [-2.99, 7.6, 7.06], [1.49, 3.28, 7.06], [-2.99, 10.49, 7.06], [-4.48, 6.16, 7.06], [1.49, 3.38, 9.13], [-2.99, 10.59, 9.13], [-4.48, 6.27, 9.13], [-2.99, 7.71, 9.13], [-2.99, 10.7, 11.2], [-4.48, 6.37, 11.2], [-2.99, 7.81, 11.2], [1.49, 3.49, 11.2], [-4.48, 6.48, 13.27], [-2.99, 7.92, 13.27], [1.49, 3.59, 13.27], [-2.99, 10.8, 13.27], [-2.99, 8.02, 15.35], [1.49, 3.7, 15.35], [-2.99, 10.9, 15.35], [-4.48, 6.58, 15.35], [1.49, 3.8, 17.42], [-2.99, 11.01, 17.42], [-4.48, 6.68, 17.42], [-2.99, 8.13, 17.42], [-2.99, 11.11, 19.49], [-4.48, 6.79, 19.49], [-2.99, 8.23, 19.49], [1.49, 3.91, 19.49], [-4.48, 6.89, 21.56], [-2.99, 8.34, 21.56], [1.49, 4.01, 21.56], [-2.99, 11.22, 21.56], [-2.98, 8.43, 23.65], [1.5, 4.11, 23.6], [-2.98, 11.31, 23.65], [-4.48, 7.0, 23.6], [1.5, 4.17, 25.75], [-2.98, 11.42, 25.7], [-4.47, 7.07, 25.73], [-2.98, 8.53, 25.71], [0.0, -0.04, 27.85], [-4.47, 7.21, 27.65], [-0.0, 2.82, 27.86], [1.51, 4.29, 27.68], [0.0, 1.84, 7.06], [-1.49, 3.28, 7.06], [0.0, 4.72, 7.06], [1.49, 6.16, 7.06], [-1.49, 3.38, 9.13], [0.0, 4.83, 9.13], [1.49, 6.27, 9.13], [0.0, 1.94, 9.13], [0.0, 4.93, 11.2], [1.49, 6.37, 11.2], [0.0, 2.05, 11.2], [-1.49, 3.49, 11.2], [1.49, 6.48, 13.27], [0.0, 2.15, 13.27], [-1.49, 3.59, 13.27], [0.0, 5.03, 13.27], [0.0, 2.26, 15.35], [-1.49, 3.7, 15.35], [0.0, 5.14, 15.35], [1.49, 6.58, 15.35], [-1.49, 3.8, 17.42], [0.0, 5.24, 17.42], [1.49, 6.68, 17.42], [0.0, 2.36, 17.42], [0.0, 5.35, 19.49], [1.49, 6.79, 19.49], [0.0, 2.47, 19.49], [-1.49, 3.91, 19.49], [1.49, 6.89, 21.56], [0.0, 2.57, 21.56], [-1.49, 4.01, 21.56], [0.0, 5.45, 21.56], [0.0, 2.66, 23.65], [-1.49, 4.11, 23.6], [0.0, 5.54, 23.65], [1.49, 7.0, 23.6], [-1.49, 4.18, 25.74], [0.01, 5.65, 25.7], [1.49, 7.07, 25.73], [0.0, 2.77, 25.69], [0.03, 5.69, 27.84], [-1.49, 1.42, 27.66], [-2.96, 2.82, 27.93], [-1.49, 4.31, 27.67], [-1.17, 4.96, 50.7], [1.16, 3.56, 50.68], [-5.22, 7.13, 49.28], [-3.72, 10.01, 49.49], [-2.9, 8.43, 49.53], [-3.04, 5.83, 49.49], [1.19, 3.6, 48.2], [-1.14, 4.88, 48.22], [-1.9, 7.76, 47.03], [-4.07, 6.51, 47.02], [0.01, 4.24, 45.82], [-2.98, 7.13, 45.78], [-2.2, 5.54, 45.8], [-3.75, 8.72, 45.78], [-4.07, 6.5, 44.55], [-1.87, 7.74, 44.55], [-1.13, 4.86, 43.44], [1.15, 3.62, 43.44], [-5.21, 7.12, 42.2], [-3.72, 10.01, 42.2], [-2.96, 8.4, 42.2], [-2.99, 5.84, 42.2], [1.15, 3.62, 40.95], [-1.12, 4.86, 40.96], [-1.87, 7.74, 39.85], [-4.08, 6.5, 39.85], [0.01, 4.24, 38.61], [-2.97, 7.12, 38.61], [-2.21, 5.52, 38.61], [-3.73, 8.73, 38.6], [-4.07, 6.5, 37.36], [-1.87, 7.74, 37.37], [-1.13, 4.86, 36.26], [1.15, 3.62, 36.26], [-5.21, 7.08, 35.03], [-3.69, 9.96, 35.03], [-2.91, 8.38, 35.12], [-2.99, 5.81, 34.92], [1.22, 3.45, 33.8], [-1.0, 4.83, 33.9], [-2.07, 7.99, 32.57], [-4.3, 6.72, 31.9], [-4.61, 4.34, 31.51], [-2.55, 6.82, 31.21], [-2.3, 5.01, 31.75], [-2.81, 8.45, 29.82], [-3.13, 5.75, 29.64], [-2.96, 2.79, 29.77], [-2.66, 10.72, 50.7], [-3.32, 3.56, 50.68], [-0.74, 7.13, 49.28], [-2.23, 4.25, 49.49], [-1.41, 2.67, 49.53], [1.43, 5.83, 49.49], [-3.28, 3.6, 48.2], [-2.63, 10.64, 48.22], [-0.4, 2.0, 47.03], [0.41, 6.51, 47.02], [-4.47, 4.24, 45.82], [-1.48, 1.36, 45.78], [2.28, 5.54, 45.8], [-2.26, 2.96, 45.78], [0.4, 6.5, 44.55], [-0.38, 1.98, 44.55], [-2.62, 10.63, 43.44], [-3.33, 3.62, 43.44], [-0.73, 7.12, 42.2], [-2.23, 4.24, 42.2], [-1.47, 2.64, 42.2], [1.49, 5.84, 42.2], [-3.33, 3.62, 40.95], [-2.62, 10.63, 40.96], [-0.38, 1.98, 39.85], [0.4, 6.5, 39.85], [-4.47, 4.24, 38.61], [-1.48, 1.36, 38.61], [2.26, 5.52, 38.61], [-2.24, 2.96, 38.6], [0.4, 6.5, 37.36], [-0.38, 1.98, 37.37], [-2.62, 10.63, 36.26], [-3.33, 3.62, 36.26], [-0.73, 7.13, 34.84], [-2.2, 4.21, 35.04], [-1.43, 2.62, 35.05], [1.48, 5.78, 34.92], [-3.23, 3.55, 33.75], [-2.54, 10.6, 33.83], [-0.74, 1.72, 32.43], [1.97, 4.73, 31.58], [-0.2, 3.91, 31.81], [1.46, 6.49, 31.04], [-0.01, 0.11, 29.69], [-0.1, 6.47, 32.1], [0.13, 5.68, 29.71], [-0.07, 2.79, 29.68]], "largest_force_eV_per_A": 0.076}, "notes_on_the_results": {"warnings": ["The slab of CrN carries a field, by which its levels are put 0.24 eV higher at the interface than in its middle. The values are less sure for that.", "The joined cell has next to no gap in r²SCAN, so the offsets depend on how the states there are filled.", "The joined cell has rearranged, moving an atom of F in SrNiF₆ by 2.6 Å, and another search could end elsewhere.", "The crystals have begun to react or mix, and the values include that. These atoms have lost at least half of their shortest bonds to their own crystal, and are bonded to the other: 2 F of SrNiF₆ (from Ni to Cr)."]}, "run_times": ["structure search with the learned potential PET-MAD and D3 (228 atoms): 852 s on 16 vCPUs (AMD EPYC).", "r²SCAN+rVV10 potentials and edges of a bulk crystal in our DFT code, 2 runs (4 to 8 atoms): 5 to 7 s each on 16 vCPUs (AMD EPYC).", "HSE06 band edges of a bulk crystal in our DFT code, 2 runs (4 to 8 atoms): 7 to 26 s each on 16 vCPUs (AMD EPYC, Intel Xeon).", "r²SCAN+rVV10 relaxation of a slab in our DFT code, 3 runs (228 atoms): 2,251 to 3,962 s each on 60 vCPUs (Intel Xeon).", "r²SCAN+rVV10 single point of a slab in our DFT code (228 atoms): 823 s on 60 vCPUs (Intel Xeon).", "r²SCAN+rVV10 relaxation of a slab in our DFT code, 2 runs (96 to 132 atoms): 95 to 1,678 s each on 16 vCPUs (Intel Xeon).", "r²SCAN+rVV10 single point of a slab in our DFT code, 2 runs (96 to 132 atoms): 151 to 279 s each on 16 vCPUs (AMD EPYC, Intel Xeon)."]}